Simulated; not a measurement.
{"material": "F-43m SiC(110) on P2/c InTaO₄(110)", "family": "junctions of semiconductors and insulators", "design": {"substrate": "InTaO4", "film": "SiC", "fit": 1}, "method": "One abrupt interface between two stoichiometric slabs in vacuum, at 0 K, with the film strained to the substrate. Indices are on the axes of each space group's standard setting. Each crystal was relaxed beforehand in r²SCAN+rVV10 in VASP. The learned potential PET-MAD ranked its faces and endings, and with D3 chose the arrangement, and but for magnetic metals and some other magnets set the film's thinning and inner displacements and each slab's far face, which DFT holds as they are. r²SCAN+rVV10 in our DFT code (PAW, 480 eV, dipole correction) relaxed up to 6 Å on each side of the interface, and the same atoms of each slab alone, for up to three pairs of endings. The values are those of the pair with the highest work of separation less the cost of its two cuts, which is the potential's less what the bare slabs gain in DFT. Band edges are those of the unstrained bulk crystals in HSE06, plus any spin–orbit shift from r²SCAN in VASP, lined up by the atoms' potentials in each slab's middle, and followed to the interface along any field there.", "check_against_measurements": {"summary": "The valence offsets were compared with published measurements on 103 pairs, whatever face was measured, and the conduction offsets on 40, many of them derived from measured gaps. They were 0.91 and 0.93 eV off (root mean square). Half of the valence offsets were within 0.38 eV, but 19 missed by over 1 eV, and the worst by 3.9 eV. Sorted afterwards, those with a face that is said to be made neutral by a partly filled plane, or with a warning of a field, did no better than predicting no change, and those with a gap of over 6 eV were about 1.2 eV off. The work and the dipole are unchecked. About a fifth of the library was added after this comparison: most of its magnets, ordered alloys and semimetals, every crystal of over 24 atoms, and those with Pr, Nd or a noble gas.", "properties": {"valence offset": {"bar": "missed, with a mean error in a change of 0.92 eV, against a bar of 0.35 and 1.76 for predicting no change", "least_change_taken_as_resolved": "0.95 eV"}, "conduction offset": {"bar": "missed, with a mean error in a change of 0.70 eV, against a bar of 0.35 and 1.42 for predicting no change", "least_change_taken_as_resolved": "0.95 eV"}}}, "known_limit": "Our DFT code often warns that a k-mesh, which is shifted off Γ, lacks the crystal's symmetry. For 107 bulk crystals with that warning, the HSE06 gaps were within 0.1 eV of VASP's. Its effect on the slabs is untested.", "warnings": ["Nothing tests how far the two crystals would react in time, or whether this interface could be grown. Other faces, endings or oxygen contents can give very different values."], "caution": "Some of these results are doubtful; see the notes after them.", "substrate": {"formula": "InTaO4", "space_group": "P2/c", "lattice_lengths_A": [4.837, 5.782, 5.162], "face": "(110)", "cells_in_the_ending": 1, "outer_planes_before_relaxing": "InTaO₂, O₂ at 0.8 Å, O₂ at 2.0 Å, InTaO₂ at 2.7 Å", "on_the_relaxed_bare_face": "each element's outermost atom lies at a depth of 0.0 Å for O, 0.6 Å for In and 0.7 Å for Ta", "hse06_gap_eV": 5.36, "r2scan_rvv10_gap_without_spin_orbit_coupling_eV": 4.31, "spin_orbit_coupling_included": true, "bare_ionisation_energy_eV": 8.13, "bare_electron_affinity_eV": 2.77}, "film": {"formula": "SiC", "space_group": "F-43m", "lattice_lengths_A": [4.35, 4.35, 4.35], "face": "(110)", "cells_in_the_ending": 1, "outer_planes_before_relaxing": "SiC, SiC at 1.5 Å", "on_the_relaxed_bare_face": "each element's outermost atom lies at a depth of 0.0 Å for C and 0.2 Å for Si", "note": "The lattice lengths are the unstrained crystal's, and the bare levels the strained film's.", "hse06_gap_eV": 2.22, "r2scan_rvv10_gap_without_spin_orbit_coupling_eV": 1.68, "spin_orbit_coupling_included": false, "bare_ionisation_energy_eV": 6.6, "bare_electron_affinity_eV": 4.38}, "fit": "3 cells of SiC(110) on 1 of InTaO₄(110), with [1-1-2] along [001], in 38.9 Å² and 132 atoms; the film is strained by +0.2% and −3.3% in the plane and +0.6% along its normal", "values": {"valence_offset_eV": 2.51, "conduction_offset_eV": -0.62, "work_of_separation_J_per_m2": 2.5, "shortest_distance_across_A": 1.67, "interface_dipole_eV": 0.98, "alignment": "straddling (type I), with the lower conduction edge in SiC and the higher valence edge in SiC"}, "standard_errors": {}, "definitions": {"valence_offset_eV": "The film's valence edge less the substrate's.", "conduction_offset_eV": "The film's conduction edge less the substrate's.", "work_of_separation_J_per_m2": "The energy to part the interface into two relaxed slabs, with the film still strained.", "shortest_distance_across_A": "The shortest distance between an atom of the substrate and one of the film.", "interface_dipole_eV": "How far joining raises the film's levels against the substrate's, from where a common vacuum level puts them."}, "search": ["the learned potential PET-MAD, with D3's dispersion, relaxed 32 placings, and has a work of separation of 2.55 J/m² for this one", "InTaO₄ ends, before relaxing and in one cell of its face, in InTaO₂, O₂ at 0.8 Å, O₂ at 2.0 Å, InTaO₂ at 2.7 Å", "SiC ends, before relaxing and in one cell of its face, in SiC, SiC at 1.5 Å"], "other_endings": [], "bonding": "shortest distance across 1.67 Å (Si–O, the film's atom first); contacts within 1.17 times their covalent radii and 0.7 Å of both atoms' shortest: Si–O 5.1 per nm² at 1.67–1.73 Å, C–In 2.6 per nm² at 2.20 Å, C–Ta 2.6 per nm² at 2.46 Å", "structure": {"cell_A": [[5.162, 0.0, 0.0], [-0.112, 7.537, 0.0], [0.0, 0.0, 50.4]], "symbols": "O O Ta In O O O O In Ta O O O O Ta In O O O O In Ta O O O O Ta In O O O O In Ta O O O O Ta In O O O O In Ta O O O O Ta In O O O O In Ta O O Si C Si C Si C Si C Si C Si C Si C Si C Si C Si C Si C Si C Si C Si C Si C Si C Si C Si C Si C Si C Si C Si C Si C Si C Si C Si C Si C Si C Si C Si C Si C Si C Si C Si C Si C Si C", "substrate_atoms": 60, "positions_from_the_learned_potential_A": [[1.81, 4.59, 6.83], [1.35, 1.1, 6.77], [1.33, 2.86, 7.49], [1.6, 6.63, 7.41], [4.77, 3.23, 7.91], [3.45, 7.23, 8.04], [2.21, 2.6, 9.12], [0.58, 6.27, 9.22], [4.05, 3.44, 9.84], [4.05, 7.19, 9.78], [4.89, 1.38, 10.02], [3.11, 5.31, 10.05], [2.5, 0.03, 10.82], [0.68, 3.96, 10.89], [1.46, 5.68, 11.08], [1.49, 1.87, 11.1], [4.99, 6.63, 11.62], [3.25, 2.86, 11.79], [2.21, 5.55, 12.81], [0.52, 1.78, 12.97], [3.98, 6.56, 13.49], [4.04, 2.77, 13.5], [4.79, 4.49, 13.7], [3.1, 0.88, 13.73], [2.4, 3.12, 14.57], [0.6, 7.04, 14.6], [1.46, 1.23, 14.79], [1.4, 4.98, 14.81], [4.98, 2.21, 15.32], [3.18, 5.99, 15.48], [2.21, 1.11, 16.52], [0.41, 4.89, 16.68], [3.98, 2.12, 17.2], [3.93, 5.87, 17.21], [4.79, 0.06, 17.41], [2.99, 3.98, 17.44], [2.29, 6.22, 18.28], [0.6, 2.61, 18.31], [1.35, 4.33, 18.5], [1.4, 0.54, 18.52], [4.87, 5.31, 19.03], [3.18, 1.55, 19.19], [2.07, 4.28, 20.25], [0.41, 0.39, 20.42], [3.9, 5.25, 20.86], [3.95, 1.43, 20.9], [4.7, 3.16, 21.06], [2.85, 7.07, 21.14], [2.32, 1.81, 21.95], [0.35, 5.69, 22.4], [1.28, 7.44, 22.28], [1.34, 3.63, 22.17], [4.87, 0.87, 22.76], [3.06, 4.74, 22.79], [2.21, 0.03, 23.89], [0.18, 3.31, 23.89], [3.95, 0.97, 24.61], [4.27, 4.76, 24.26], [4.55, 6.53, 25.13], [2.78, 4.08, 25.22], [4.48, 1.02, 43.38], [0.86, 1.81, 43.63], [1.72, 1.16, 42.12], [3.44, 1.81, 42.08], [4.31, 1.16, 40.51], [0.88, 1.79, 40.54], [1.72, 1.16, 38.99], [3.45, 1.8, 38.98], [4.3, 1.16, 37.44], [0.87, 1.8, 37.44], [1.72, 1.16, 35.9], [3.45, 1.8, 35.9], [4.3, 1.16, 34.35], [0.87, 1.8, 34.35], [1.72, 1.16, 32.8], [3.45, 1.8, 32.8], [4.3, 1.16, 31.25], [0.87, 1.8, 31.26], [1.73, 1.15, 29.75], [3.46, 1.79, 29.7], [4.33, 1.13, 28.16], [0.86, 1.83, 28.18], [1.88, 1.0, 26.93], [3.45, 1.8, 26.59], [2.69, 6.05, 43.38], [4.22, 6.83, 43.63], [-0.07, 6.19, 42.12], [1.64, 6.83, 42.08], [2.51, 6.18, 40.51], [4.24, 6.82, 40.54], [-0.08, 6.19, 38.99], [1.66, 6.82, 38.98], [2.51, 6.18, 37.44], [4.24, 6.82, 37.44], [-0.07, 6.18, 35.9], [1.66, 6.82, 35.9], [2.51, 6.18, 34.35], [4.24, 6.82, 34.35], [-0.07, 6.18, 32.8], [1.66, 6.82, 32.8], [2.51, 6.18, 31.26], [4.24, 6.82, 31.26], [-0.07, 6.18, 29.71], [1.67, 6.82, 29.74], [2.52, 6.18, 28.16], [4.24, 6.83, 28.16], [0.03, 6.13, 26.67], [1.65, 6.83, 26.72], [1.0, 3.54, 43.38], [2.54, 4.32, 43.63], [3.41, 3.67, 42.12], [-0.04, 4.32, 42.08], [0.83, 3.67, 40.51], [2.56, 4.31, 40.54], [3.4, 3.67, 38.99], [-0.03, 4.31, 38.98], [0.82, 3.67, 37.44], [2.56, 4.31, 37.44], [3.41, 3.67, 35.9], [-0.03, 4.31, 35.9], [0.82, 3.67, 34.35], [2.56, 4.31, 34.35], [3.41, 3.67, 32.8], [-0.03, 4.31, 32.8], [0.82, 3.68, 31.24], [2.55, 4.31, 31.26], [3.4, 3.68, 29.71], [-0.03, 4.31, 29.7], [0.79, 3.71, 28.09], [2.53, 4.3, 28.18], [3.43, 3.66, 26.69], [5.07, 4.35, 26.62]], "relaxed_positions_A": [[1.81, 4.59, 6.83], [1.35, 1.1, 6.77], [1.33, 2.86, 7.49], [1.6, 6.63, 7.41], [4.77, 3.23, 7.91], [3.45, 7.23, 8.04], [2.21, 2.6, 9.12], [0.58, 6.27, 9.22], [4.05, 3.44, 9.84], [4.05, 7.19, 9.78], [4.89, 1.38, 10.02], [3.11, 5.31, 10.05], [2.5, 0.03, 10.82], [0.68, 3.96, 10.89], [1.46, 5.68, 11.08], [1.49, 1.87, 11.1], [4.99, 6.63, 11.62], [3.25, 2.86, 11.79], [2.21, 5.55, 12.81], [0.52, 1.78, 12.97], [3.98, 6.56, 13.49], [4.04, 2.77, 13.5], [4.79, 4.49, 13.7], [3.1, 0.88, 13.73], [2.4, 3.12, 14.57], [0.6, 7.04, 14.6], [1.46, 1.23, 14.79], [1.4, 4.98, 14.81], [4.98, 2.21, 15.32], [3.18, 5.99, 15.48], [2.21, 1.11, 16.52], [0.41, 4.89, 16.68], [3.98, 2.12, 17.2], [3.93, 5.87, 17.21], [4.79, 0.06, 17.41], [2.99, 3.98, 17.44], [2.29, 6.22, 18.28], [0.6, 2.61, 18.31], [1.35, 4.33, 18.5], [1.4, 0.54, 18.52], [4.87, 5.31, 19.03], [3.18, 1.55, 19.19], [2.08, 4.28, 20.23], [0.4, 0.41, 20.4], [3.9, 5.27, 20.89], [3.95, 1.45, 20.91], [4.69, 3.17, 21.05], [2.83, 7.08, 21.12], [2.31, 1.82, 21.94], [0.38, 5.7, 22.34], [1.27, 7.45, 22.27], [1.34, 3.66, 22.19], [4.85, 0.86, 22.76], [3.06, 4.77, 22.82], [2.19, 0.06, 23.89], [0.17, 3.3, 23.88], [3.94, 0.94, 24.65], [4.23, 4.7, 24.33], [4.55, 6.49, 25.14], [2.74, 3.95, 25.22], [4.44, 0.96, 43.41], [0.81, 1.74, 43.66], [1.68, 1.09, 42.15], [3.39, 1.74, 42.11], [4.26, 1.09, 40.54], [0.83, 1.72, 40.57], [1.67, 1.09, 39.02], [3.41, 1.73, 39.01], [4.26, 1.09, 37.47], [0.83, 1.73, 37.47], [1.68, 1.09, 35.92], [3.41, 1.73, 35.92], [4.26, 1.09, 34.38], [0.83, 1.73, 34.38], [1.68, 1.09, 32.83], [3.41, 1.73, 32.83], [4.26, 1.09, 31.28], [0.82, 1.73, 31.28], [1.68, 1.08, 29.76], [3.41, 1.73, 29.72], [4.28, 1.06, 28.19], [0.81, 1.76, 28.19], [1.83, 0.92, 26.94], [3.41, 1.73, 26.63], [2.64, 5.98, 43.41], [4.18, 6.77, 43.66], [-0.12, 6.12, 42.15], [1.6, 6.77, 42.11], [2.46, 6.11, 40.54], [4.2, 6.75, 40.57], [-0.12, 6.12, 39.02], [1.61, 6.75, 39.01], [2.46, 6.12, 37.47], [4.19, 6.75, 37.47], [-0.12, 6.12, 35.92], [1.61, 6.75, 35.92], [2.46, 6.12, 34.38], [4.19, 6.75, 34.38], [-0.12, 6.12, 32.83], [1.61, 6.75, 32.83], [2.47, 6.11, 31.29], [4.2, 6.75, 31.28], [-0.11, 6.11, 29.74], [1.63, 6.74, 29.75], [2.49, 6.11, 28.17], [4.21, 6.76, 28.18], [-0.01, 6.08, 26.71], [1.64, 6.75, 26.7], [0.96, 3.47, 43.41], [2.5, 4.25, 43.66], [3.36, 3.61, 42.15], [-0.09, 4.25, 42.11], [0.78, 3.6, 40.54], [2.51, 4.24, 40.57], [3.36, 3.6, 39.02], [-0.07, 4.24, 39.01], [0.78, 3.6, 37.47], [2.51, 4.24, 37.47], [3.36, 3.6, 35.92], [-0.07, 4.24, 35.92], [0.78, 3.6, 34.38], [2.51, 4.24, 34.38], [3.36, 3.6, 32.83], [-0.07, 4.24, 32.83], [0.77, 3.61, 31.27], [2.51, 4.24, 31.28], [3.35, 3.61, 29.73], [-0.08, 4.24, 29.72], [0.74, 3.64, 28.11], [2.47, 4.23, 28.19], [3.37, 3.58, 26.72], [5.03, 4.28, 26.62]], "largest_force_eV_per_A": 0.058}, "notes_on_the_results": {"warnings": ["The joined cell has rearranged, moving an atom of O in InTaO₄ by 1.4 Å, and another search could end elsewhere.", "The crystals have begun to react or mix, and the values include that. These atoms have lost at least half of their shortest bonds to their own crystal, and are bonded to the other: 1 O of InTaO₄ (from In to Si)."]}, "run_times": ["structure search with the learned potential PET-MAD and D3 (132 atoms): 423 s on 16 vCPUs (AMD EPYC).", "r²SCAN+rVV10 potentials and edges of a bulk crystal in our DFT code, 2 runs (2 to 12 atoms): 5 to 6 s each on 16 vCPUs (AMD EPYC, Intel Xeon).", "HSE06 band edges of a bulk crystal in our DFT code, 2 runs (2 to 12 atoms): 8 s each on 16 vCPUs (AMD EPYC, Intel Xeon).", "r²SCAN+rVV10 relaxation of a slab in our DFT code, 3 runs (60 to 132 atoms): 31 to 881 s each on 16 vCPUs (AMD EPYC, Intel Xeon).", "r²SCAN+rVV10 single point of a slab in our DFT code, 3 runs (60 to 132 atoms): 34 to 86 s each on 16 vCPUs (AMD EPYC, Intel Xeon)."]}